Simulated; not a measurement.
{"film": "amorphous InGaZnO₄ of low density (5.24 g/cm³)", "defect": "one F in place of an O", "series": "F atoms in place of O in amorphous InGaZnO₄ of low density (5.24 g/cm³), from site to site", "method": "Plane-wave PAW DFT in our DFT code, at the one k-point (¼, ¼, ¼) and at the film's own fixed lattice. r²SCAN found the structures, with the middle of a smooth cutoff at 330 eV in the searches and then at 540 eV. HSE06, DD-PBE0 and HISS are single points at those structures, at 510 eV. DD-PBE0 has 1/ε∞ = 0.307 of exact exchange, by the film's calculated ε∞, and HISS is a double range-separated hybrid. An even number of electrons was relaxed without spin, and then tested for a lower magnetic state in r²SCAN, but not in the hybrids. \"HSE06, relaxed\" is no single point, but has each structure converged again in HSE06. At each charge DFT relaxed starting structures about the site. Where a first round of those gave a form of the wanted sort, with an even number of electrons, a learned potential proposed more. The lowest form of that sort was taken, which needn't be the lowest in the cell. Where hops were searched, it then settled, step by step, into any lower minimum that it reaches with its charge kept, either over less than 0.2 eV or, if that minimum is no hop away, by a way no higher than its lowest hop. The film wasn't annealed about it. At +1 it's the ion F⁻ at the chosen O's site, or within 2.5 Å of it. At −1, r²SCAN searched for a form that traps two further electrons on metals, of which one lies within 4.2 Å of that site or of the ion. Where there is none, or the level (+1/−1) lies over the conduction edge, it's a shallow donor as far as this search shows, and any such trap is at most metastable. Its starts had the ion at or beside its site, so that form and level are for an ion that has had no time to diffuse away. Parting into a neutral vacancy and a distant ion is often lower, and is estimated apart, where both were calculated. That adds the vacancy's formation energy to that of the added ion that is its cell's lowest in r²SCAN, with no interaction or barrier. Charge 0 wasn't searched, since all three traps of one electron that we tested gave it to the band in a larger cell. A hop moves the defect by over 1.5 Å, or changes which anions are bonded to each other. It keeps its charge all the way, and in r²SCAN has a barrier back of at least 0.15 eV. Ways on which the charge leaves for a band weren't aimed at, and don't count. A move of under 2.5 Å counts only if the ion both loses a metal and gains one. Changing places with an O was hardly searched. A hop may only cross the void that it's in, and leaving that can take several times as much, so the lowest doesn't show how mobile it is. Its hops were aimed at places between the film's atoms. Most leave its own site vacant, though an O may move in. Those by way of a second vacancy, which may be far lower, weren't searched. A hop's barrier is r²SCAN's highest saddle over the start, with no zero-point energy or correction for images. Where it has several, those within 0.1 eV of that one were tested too, and some lower ones, as where its prefactor is large. Its rate adds the waiting time over any of them that lengthens the wait by a quarter or more in some method. An untested one may still be the slowest. A rate is along that one way, and counts no time in any minimum but the start. A hop's end may fall further. A single hop may be undone, so these aren't the activation energies of diffusion. Climbing-image nudged elastic bands (NEBs) ran towards the likeliest neighbouring minima. A saddle was sought at each hump, and any that converged was relaxed down both sides, until saddles, or NEBs with no hump, joined the two ends, or a few rounds had run. The lowest hops found are given, with each sort of end in turn. Rates are from harmonic transition-state theory with quantum modes and no thermal expansion, times Skodje and Truhlar's tunnelling factor for a parabolic barrier. A prefactor is one saddle's rate divided by exp(−barrier/kT), so it includes the zero-point energy, which the barrier leaves out. Every method's rate has r²SCAN's prefactor, in which any other mode within 15 cm⁻¹ of zero counts as 15. The modes are the whole cell's, at the lower cutoff. Structures and charges are r²SCAN's. A way that was still unjoined after a few rounds of NEBs was dropped, unless those put it under every joined hop, in which case more were run. In, Ga and Zn count as bonded to O, F or N within 2.65, 2.35 and 2.5 Å, and to Cl within 0.35 more. Two anions are bonded within 2.1 Å, or 2.3 with Cl. A metal's count of O leaves out an added O₂. Its bond to O is broken or made if it passes that length by 0.15 Å on both sides.", "film's_making": "The film is modelled by 8 cubic, periodic and stoichiometric cells of 168 atoms, with no surface and no hydrogen of their own. A learned potential cooled each from a melt, at 10 K/ps from 1,900 to 700 K, in a swollen box that it then released, which left it less dense, with wider voids. r²SCAN relaxed the cells to zero pressure, though a cube keeps a shear stress of about 1 GPa, and aged them: it put a vacancy (neutral, and +2) or a proton at each O, or a hydride beside each metal atom, relaxed, undid that and relaxed again, and kept any form that was over 0.04 eV lower with no O–O or metal–metal bond. A wider search can still find lower ones. A sputtered or ALD film isn't made so, and its structure may differ.", "known_errors": "At 14 sites of seven such defects in two compositions, r²SCAN's search was repeated with about twice the starts and paths. Two, of F and Cl in an O's place, found lower starts and hadn't ended. Of the others' 14 lowest barriers, eight stayed within 0.05 eV, and six fell, by 3 to 23%, so a lower hop is often missed. Converged again in cells four times as large, in r²SCAN at the lower cutoff, 13 barriers moved by 0.06 eV (root mean square; 4% of their mean), and one of them by about 20%. Another, which moves 26 atoms, didn't converge there. At the same structures, 94 r²SCAN barriers, none of them O₂'s, differed in VASP by 0.05 eV (root mean square; 4% of their mean), and the oxide ion's by 9%. Against the RPA at the same structures, 131 barriers of F, Cl, N₂ and the oxide ion differed by 8% in r²SCAN, 4% in HSE06, 5% in DD-PBE0 and 14% in HISS (root mean squares, over their mean of 1.3 eV). These defects' prefactors weren't tested, and nor was the harmonic approximation.", "lab_check": "We know of no measured barrier or rate that is surely this defect's, so these values are unchecked.", "cell": {"atoms": "In24 Ga24 Zn24 O96", "side_Å": 13.11, "film's_density_g/cm³": 5.24}, "site": "cell 2, site 117 (In2Zn2), an O that was chosen at random, apart from its cell's others", "charges": [{"charge": "+1", "start": {"it_is": "a fluoride ion", "its_anions": [{"atom": "F", "its_metals_(and_how_many_O_each_has)": "Zn at 2.03 Å (3 O), In at 2.17 Å (5 O), Zn at 2.20 Å (4 O)", "Bader_charge_e": -0.78}]}, "search": "72 relaxations at neighbouring places, 32 NEBs and 36 saddles, some of which may be the same", "hops": [{"hop": "F moves to another place", "its_move_Å": 1.54, "its_metals": {"kept": "Zn", "lost": "InZn", "gained": "Ga"}, "from_its_site_at_the_start_and_the_end_Å": [0.3, 1.7], "an_O_ends_within_1_Å_of_where_it_was": false, "saddles_on_the_way": 3, "film's_change": {"furthest_move": "F by 1.54 Å", "move_over_0.5_Å": "1 F, 4 O, 2 Zn and 1 Ga", "bonds_broken": "1 Ga–O and 1 Zn–O", "bonds_made": "3 In–O, 2 Ga–O and 2 Zn–O"}, "saddle": {"its_unstable_mode_moves_most": "F", "its_anions": [{"atom": "F", "its_metals_(and_how_many_O_each_has)": "Zn at 1.95 Å (3 O), Ga at 2.34 Å (4 O)", "Bader_charge_e": -0.79}], "atoms_within_3.5_Å_of_the_moving_F_xyz": "F 0.00 0.00 0.00; Zn 1.79 -0.18 0.75; Ga -0.15 0.64 -2.25; O 0.43 -1.16 -2.27; Zn -1.27 -1.84 -1.49; In -0.63 -1.86 1.87; O -1.95 0.10 -1.89; O 1.78 1.77 1.32; O 1.50 -1.96 1.53; O -1.12 2.64 1.12; O -1.85 0.15 2.60; O -1.60 -2.78 0.19; O -0.39 2.54 -1.93", "imaginary_wavenumber_cm⁻¹": 160}, "end": {"it_is": "a fluoride ion", "its_anions": [{"atom": "F", "its_metals_(and_how_many_O_each_has)": "Ga at 1.89 Å (4 O), Zn at 1.97 Å (3 O)", "Bader_charge_e": -0.78}]}, "end_over_the_start_eV": {"r²SCAN": 0.3, "HSE06": 0.44, "DD-PBE0": 0.49, "HISS": 0.6, "HSE06, relaxed": 0.45}, "barrier_eV": {"r²SCAN": 0.49, "HSE06": 0.66, "DD-PBE0": 0.73, "HISS": 0.86, "HSE06, relaxed": 0.66}, "barrier's_range_across_methods": {"eV": 0.37, "percent_of_their_mean": 54}, "zero-point_change_eV": -0.07, "rates": {"100 °C": {"prefactor_THz": 24.0, "log10_of_the_rate_per_second": {"r²SCAN": 6.7, "HSE06": 4.5, "DD-PBE0": 3.5, "HISS": 1.7, "HSE06, relaxed": 4.5}, "range_in_decades": 5.0}, "250 °C": {"prefactor_THz": 18.0, "log10_of_the_rate_per_second": {"r²SCAN": 8.5, "HSE06": 6.9, "DD-PBE0": 6.2, "HISS": 4.9, "HSE06, relaxed": 6.9}, "range_in_decades": 3.6}, "400 °C": {"prefactor_THz": 16.0, "log10_of_the_rate_per_second": {"r²SCAN": 9.5, "HSE06": 8.3, "DD-PBE0": 7.7, "HISS": 6.7, "HSE06, relaxed": 8.3}, "range_in_decades": 2.8}}}], "barriers_of_the_other_hops_that_were_found,_in_r²SCAN_at_the_lower_cutoff_eV": [0.86, 1.42, 2.03, 2.49, 3.3, 3.42], "notes": ["While its hops were searched, it settled 0.74 eV under the first search's lowest form, in r²SCAN, and they start from there."]}], "note_on_the_runs": "A run of rough relaxations has up to four, with the time of all and the steps of the longest.", "run_times": ["rough r²SCAN relaxations of a search, in our DFT code, 20 runs (168 atoms): 331 to 1,452 s each on 4 vCPUs (AMD EPYC, AMD EPYC 9755, Intel Xeon).", "rough r²SCAN bands, with their saddles and descents, in our DFT code, 32 runs (168 atoms): 212 to 6,240 s each on 4 vCPUs (AMD EPYC, AMD EPYC 9755, Intel Xeon).", "r²SCAN saddle search and single point, in our DFT code (168 atoms): 448 s on 8 vCPUs (AMD EPYC 9755).", "single points in HSE06, DD-PBE0, HISS, with the search for lower states, in our DFT code, 2 runs (168 atoms): 40 to 41 s each on one H100.", "HSE06 saddle search and single point, in our DFT code (168 atoms): 37 s on one H100.", "r²SCAN relaxation and single point, in our DFT code (168 atoms): 198 s on 8 vCPUs (AMD EPYC).", "HSE06 relaxation and single point, in our DFT code (168 atoms): 32 s on one H100.", "the whole cell's rough r²SCAN force constants, by finite differences, in our DFT code, 2 runs (168 atoms): 208 to 210 s each on one H100."]}